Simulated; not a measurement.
{"film": "amorphous In–Ga–Zn oxide (In:Ga:Zn = 10:1:1)", "defect": "an added O₂ molecule", "series": "O₂ molecules in amorphous In–Ga–Zn oxide (In:Ga:Zn = 10:1:1), from site to site", "method": "Plane-wave PAW DFT in our DFT code, at the one k-point (¼, ¼, ¼) and at the film's own fixed lattice. r²SCAN found the structures, with the middle of a smooth cutoff at 330 eV in the searches and then at 540 eV. HSE06, DD-PBE0 and HISS are single points at those structures, at 510 eV. DD-PBE0 has 1/ε∞ = 0.25 of exact exchange, by the film's calculated ε∞, and HISS is a double range-separated hybrid. An even number of electrons was relaxed without spin, and then tested for a lower magnetic state in r²SCAN, but not in the hybrids. \"HSE06, relaxed\" is no single point, but has each structure converged again in HSE06. At each charge DFT relaxed starting structures about the site. Where a first round of those gave a form of the wanted sort, with an even number of electrons, a learned potential proposed more. The lowest form of that sort was taken, which needn't be the lowest in the cell. Where hops were searched, it then settled, step by step, into any lower minimum that it reaches with its charge kept, either over less than 0.2 eV or, if that minimum is no hop away, by a way no higher than its lowest hop. The film wasn't annealed about it. The two added O stay bonded: as a molecule at 0, a superoxide at −1 and a peroxide at −2. Unlike other even forms, the molecule was relaxed with spin, as a triplet, and has to keep at least 1.4 of its spin of 2 on its own atoms. Two separate added O may lie lower, and so may the charge −4, as two oxide ions. The first starts lay within about 3.5 Å of the chosen O, and were followed wherever they relaxed to. No dispersion correction was added, which would lower a molecule's energy in the film. Its turning and rattling are treated as harmonic vibrations, which is crude in a wide void. A hop moves the defect by over 1.5 Å, or changes which anions are bonded to each other. It keeps its charge all the way, and in r²SCAN has a barrier back of at least 0.15 eV. Ways on which the charge leaves for a band weren't aimed at, and don't count. A hop may only cross the void that it's in, and leaving that can take several times as much, so the lowest doesn't show how mobile it is. It starts beside its cell's widest void, so the barriers to leaving that are probably higher than those between narrower places. Only the triplet's moves to other voids were aimed at, and at most sites only to those in which the molecule has at least 1.6 of its spin. That shuts out narrow voids, and any where it shares its spin with the film's O. A way counts if it keeps 1.4 at every minimum, though it may have less at a saddle. Splitting, or bonding to the film's O as a singlet, may be easier. A hop's barrier is r²SCAN's highest saddle over the start, with no zero-point energy or correction for images. Where it has several, those within 0.1 eV of that one were tested too, and some lower ones, as where its prefactor is large. Its rate adds the waiting time over any of them that lengthens the wait by a quarter or more in some method. An untested one may still be the slowest. A rate is along that one way, and counts no time in any minimum but the start. A hop's end may fall further. A single hop may be undone, so these aren't the activation energies of diffusion. Climbing-image nudged elastic bands (NEBs) ran towards the likeliest neighbouring minima. A saddle was sought at each hump, and any that converged was relaxed down both sides, until saddles, or NEBs with no hump, joined the two ends, or a few rounds had run. The lowest hops found are given, with each sort of end in turn. Rates are from harmonic transition-state theory with quantum modes and no thermal expansion, times Skodje and Truhlar's tunnelling factor for a parabolic barrier. A prefactor is one saddle's rate divided by exp(−barrier/kT), so it includes the zero-point energy, which the barrier leaves out. Every method's rate has r²SCAN's prefactor, in which any other mode within 15 cm⁻¹ of zero counts as 15. The modes are the whole cell's, at the lower cutoff. Structures and charges are r²SCAN's. A way that was still unjoined after a few rounds of NEBs was dropped, unless those put it under every joined hop, in which case more were run. In, Ga and Zn count as bonded to O, F or N within 2.65, 2.35 and 2.5 Å, and to Cl within 0.35 more. Two anions are bonded within 2.1 Å, or 2.3 with Cl. A metal's count of O leaves out an added O₂. Its bond to O is broken or made if it passes that length by 0.15 Å on both sides.", "film's_making": "The film is modelled by 7 cubic, periodic and stoichiometric cells of 177 atoms, with no surface and no hydrogen of their own. A learned potential cooled each from a melt, at 30 K/ps from 1,900 to 700 K, at no pressure. Most compositions were cooled more slowly, but those like this one then tend to crystallise. 1 more of this film's cells was dropped for beginning to crystallise. r²SCAN relaxed the cells to zero pressure, though a cube keeps a shear stress of about 1 GPa, and aged them: it put a vacancy (neutral, and +2) or a proton at each O, or a hydride beside each metal atom, relaxed, undid that and relaxed again, and kept any form that was over 0.04 eV lower with no O–O or metal–metal bond. A wider search can still find lower ones. A sputtered or ALD film isn't made so, and its structure may differ.", "known_errors": "At 14 sites of seven such defects in two compositions, r²SCAN's search was repeated with about twice the starts and paths. Two, of F and Cl in an O's place, found lower starts and hadn't ended. Of the others' 14 lowest barriers, eight stayed within 0.05 eV, and six fell, by 3 to 23%, so a lower hop is often missed. Converged again in cells four times as large, in r²SCAN at the lower cutoff, 13 barriers moved by 0.06 eV (root mean square; 4% of their mean), and one of them by about 20%. Another, which moves 26 atoms, didn't converge there. At the same structures, 94 r²SCAN barriers, none of them O₂'s, differed in VASP by 0.05 eV (root mean square; 4% of their mean), and the oxide ion's by 9%. Against the RPA at the same structures, 131 barriers of F, Cl, N₂ and the oxide ion differed by 8% in r²SCAN, 4% in HSE06, 5% in DD-PBE0 and 14% in HISS (root mean squares, over their mean of 1.3 eV). These defects' prefactors weren't tested, and nor was the harmonic approximation.", "lab_check": "We know of no measured barrier or rate that is surely this defect's, so these values are unchecked.", "cell": {"atoms": "In60 Ga6 Zn6 O105", "side_Å": 13.34, "film's_density_g/cm³": 6.57}, "site": "cell 1, site 138, an O that was chosen beside its cell's widest void", "charges": [{"charge": "0", "start": {"it_is": "a triplet O₂ molecule", "bonds": ["O–O at 1.216 Å"], "its_anions": [{"atom": "O", "its_metals_(and_how_many_O_each_has)": "Zn at 2.32 Å (4 O)", "Bader_charge_e": -0.08, "spin": 0.89}, {"atom": "O", "its_metals_(and_how_many_O_each_has)": "none", "Bader_charge_e": -0.08, "spin": 0.89}]}, "other_charges'_lowest_forms,_with_electrons_at_the_conduction_edge": {"−1": {"away_Å": 1.5, "over_this_start,_with_that_move_but_no_barrier_eV": {"r²SCAN": -0.19, "HSE06": -0.31, "DD-PBE0": -0.62, "HISS": -0.71}}, "−2": {"away_Å": 1.4, "over_this_start,_with_that_move_but_no_barrier_eV": {"r²SCAN": 0.03, "HSE06": -0.25, "DD-PBE0": -0.86, "HISS": -1.12, "HSE06, relaxed": -0.34}}}, "search": "12 relaxations at neighbouring places, 11 NEBs and 11 saddles, some of which may be the same", "hops": "None with a converged saddle, and its charge and spin kept all the way, was found within about 3.5 eV, which doesn't show that there is none.", "notes": ["In r²SCAN, HSE06, DD-PBE0, HISS and relaxed HSE06, another charge's lowest form lies under this one, so it may sooner change its charge in a film that has free electrons. Doing so in place may take more."]}], "note_on_the_runs": "A run of rough relaxations has up to four, with the time of all and the steps of the longest.", "run_times": ["rough r²SCAN relaxations of a search, in our DFT code, 3 runs (179 atoms): 981 to 1,431 s each on 8 vCPUs (AMD EPYC, AMD EPYC 9755).", "rough r²SCAN bands, with their saddles and descents, in our DFT code, 11 runs (179 atoms): 342 to 20,739 s each on 8 vCPUs (AMD EPYC, AMD EPYC 9755, Intel Xeon)."]}